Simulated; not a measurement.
{"material": "amorphous Al₅₁Y₃₀Si₁₉ oxide", "family": "silicate, aluminate and oxynitride glasses", "design": {"Al": 51, "Mg": 0, "Sr": 0, "La": 0, "Y": 30, "Sc": 0, "Ta": 0, "Ti": 0, "nitrogen": 0}, "nominal_atomic_percent": {"Al": 19.65, "Y": 11.56, "Si": 7.32, "O": 61.46}, "method": "One small cell of this glass, which a learned potential quenched from the melt. r²SCAN in the DFT code relaxed the atoms without spin, in a cell whose volume the potential had set, and HSE06 was run on the result. A gap lies between a cell's highest filled and lowest empty levels at Γ, so tail and defect states count. The formation energy is from the elements' crystals and O₂ and N₂ molecules, with no correction. The quench is many orders of magnitude faster than any real melt's, and the glass has no hydrogen or pores, so a deposited film may be denser or lighter. This composition may crystallise or unmix when it is really melted.", "check_against_measurements": "None of these values has been checked against measurements.", "atoms_in_the_cell": {"Al": 15, "O": 48, "Si": 6, "Y": 9}, "shows_crystalline_order": false, "formation_energy_ev_per_atom": -3.304, "r2scan_gap_ev": 4.643, "hse06_gap_ev": 5.709, "relaxation": {"converged": true, "steps": 8, "energy_change_ev": -0.071, "largest_force_left_ev_per_angstrom": 0.046}, "structure_from_the_learned_potential": {"cubic_cell_side_angstrom": 10.01, "positions_angstrom": {"Al": [[8.459, 2.419, 2.219], [4.341, 8.172, 9.016], [7.289, 8.471, 8.898], [4.446, 0.532, 5.189], [4.335, 3.796, 2.814], [6.274, 0.738, 7.827], [3.929, 6.504, 1.641], [0.296, 4.749, 9.167], [5.618, 6.512, 3.856], [3.901, 9.213, 2.901], [7.006, 6.352, 6.59], [8.437, 4.76, 4.335], [3.167, 3.253, 9.86], [9.923, 3.033, 6.516], [5.394, 5.521, 8.812]], "O": [[6.69, 6.945, 8.348], [7.767, 9.731, 7.644], [9.688, 1.48, 7.295], [5.282, 9.975, 3.727], [3.94, 0.141, 1.411], [2.914, 1.557, 9.433], [8.438, 3.551, 5.652], [1.015, 2.691, 5.153], [0.854, 4.186, 7.48], [2.817, 8.841, 9.477], [4.589, 7.681, 2.733], [9.811, 8.447, 2.9], [0.617, 6.505, 8.617], [6.85, 5.445, 4.863], [8.819, 3.791, 9.024], [1.291, 0.012, 1.111], [1.398, 6.92, 6.176], [0.113, 8.798, 7.605], [3.081, 1.394, 4.485], [9.974, 5.52, 3.951], [7.433, 2.291, 0.755], [2.702, 3.855, 3.497], [5.666, 9.416, 8.912], [5.6, 1.189, 6.297], [8.743, 6.753, 6.568], [7.804, 0.937, 2.905], [5.458, 2.837, 3.73], [4.118, 7.141, 7.573], [2.352, 9.076, 3.603], [8.135, 4.096, 2.698], [6.614, 2.374, 8.32], [1.602, 4.012, 0.156], [9.249, 9.778, 5.298], [7.078, 7.142, 2.989], [4.218, 3.01, 1.273], [3.559, 3.544, 5.94], [4.706, 6.78, 0.073], [3.841, 9.136, 5.997], [6.502, 4.595, 9.891], [6.093, 7.716, 5.682], [4.003, 6.494, 5.027], [9.679, 5.694, 0.789], [3.887, 4.492, 8.813], [4.993, 5.356, 2.539], [2.186, 6.466, 1.914], [8.282, 8.125, 0.253], [5.912, 5.027, 7.167], [0.165, 2.319, 2.315]], "Si": [[2.683, 0.243, 0.306], [9.269, 0.005, 6.904], [4.468, 7.679, 6.048], [0.165, 7.197, 7.196], [7.375, 3.269, 9.443], [2.572, 2.885, 4.844]], "Y": [[0.461, 7.89, 0.65], [5.712, 1.433, 2.041], [0.831, 4.401, 2.203], [6.089, 3.352, 5.85], [2.752, 5.243, 7.053], [0.72, 0.472, 3.352], [7.611, 6.044, 1.244], [7.77, 8.981, 3.836], [1.382, 7.186, 3.984]]}}, "structure_relaxed_by_dft": {"cubic_cell_side_angstrom": 10.01, "positions_angstrom": {"Al": [[8.462, 2.414, 2.196], [4.334, 8.175, 9.014], [7.305, 8.467, 8.893], [4.447, 0.51, 5.197], [4.299, 3.791, 2.794], [6.28, 0.734, 7.811], [3.898, 6.524, 1.64], [0.286, 4.744, 9.163], [5.62, 6.484, 3.82], [3.894, 9.217, 2.902], [7.033, 6.337, 6.621], [8.433, 4.76, 4.321], [3.138, 3.243, 9.843], [9.924, 3.025, 6.509], [5.385, 5.518, 8.808]], "O": [[6.738, 6.909, 8.404], [7.781, 9.735, 7.66], [9.698, 1.474, 7.296], [5.283, 9.971, 3.727], [3.924, 0.156, 1.415], [2.9, 1.548, 9.407], [8.436, 3.547, 5.648], [1.008, 2.676, 5.143], [0.855, 4.182, 7.472], [2.811, 8.84, 9.481], [4.576, 7.684, 2.729], [9.789, 8.469, 2.908], [0.652, 6.494, 8.63], [6.84, 5.435, 4.859], [8.785, 3.823, 9.014], [1.285, 0.002, 1.102], [1.401, 6.925, 6.179], [0.113, 8.786, 7.657], [3.113, 1.405, 4.497], [9.966, 5.531, 3.972], [7.425, 2.28, 0.741], [2.673, 3.833, 3.483], [5.674, 9.401, 8.893], [5.624, 1.177, 6.273], [8.769, 6.718, 6.612], [7.801, 0.95, 2.922], [5.448, 2.859, 3.707], [4.159, 7.116, 7.588], [2.353, 9.098, 3.617], [8.165, 4.101, 2.67], [6.607, 2.377, 8.3], [1.583, 4.01, 0.156], [9.258, 9.737, 5.328], [7.077, 7.142, 2.975], [4.193, 3.0, 1.257], [3.549, 3.575, 5.925], [4.708, 6.792, 0.082], [3.873, 9.111, 6.018], [6.465, 4.572, 9.901], [6.162, 7.747, 5.774], [4.086, 6.497, 5.038], [9.663, 5.717, 0.783], [3.868, 4.496, 8.806], [4.95, 5.354, 2.519], [2.158, 6.501, 1.914], [8.286, 8.157, 0.262], [5.929, 5.022, 7.173], [0.165, 2.32, 2.297]], "Si": [[2.67, 0.247, 0.299], [9.293, 10.004, 6.926], [4.533, 7.674, 6.074], [0.188, 7.187, 7.217], [7.356, 3.269, 9.44], [2.57, 2.882, 4.842]], "Y": [[0.473, 7.899, 0.604], [5.707, 1.443, 2.05], [0.786, 4.414, 2.203], [6.098, 3.357, 5.853], [2.744, 5.242, 7.05], [0.727, 0.483, 3.333], [7.599, 6.076, 1.18], [7.762, 8.982, 3.854], [1.337, 7.22, 3.983]]}}, "run_times": ["a learned potential's quench at 7 K/ps in LAMMPS, 4 melts to a run, 4 runs (397 atoms): 3,130 to 3,372 s each on 4 vCPUs (AMD EPYC).", "a learned potential's quench of 6 small cells in LAMMPS (78 atoms): 243 s on 4 vCPUs (AMD EPYC).", "r²SCAN relaxation, 6 runs (78 to 83 atoms): 14 to 57 s each on 16 vCPUs (AMD EPYC).", "r²SCAN single point, 6 runs (78 to 83 atoms): 6 to 12 s each on 16 vCPUs (AMD EPYC, Intel Xeon).", "HSE06 single point, 6 runs (78 to 83 atoms): 11 to 18 s each on 16 vCPUs (AMD EPYC, Intel Xeon)."]}